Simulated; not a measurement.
{"series": "Adsorption of compounds of Hf on a free monolayer of WS₂", "what_changes": "the ligands", "about": "These values are gathered from the members' own records, and the series may have further members that aren't given here. A pair of members is compared in the methods that have both. The methods disagree on it if two put it in opposite orders, each by more than any stated margin, and it's otherwise too close to tell if one is within that margin. Signs are counted likewise. A percentage is null where the mean size is within the margin. Agreement between methods doesn't show that they're right.", "quantities": [{"quantity": "adsorption energy, in eV", "methods_and_checks": ["Plane-wave PAW DFT, with one adsorbate in a periodic slab's cell. A learned potential proposed the poses, r²SCAN+rVV10 relaxed the best, and the other functionals took its lowest structure, which they relaxed again on metals and left as it was elsewhere, so another form may be lower in them. Each value is for the lowest structure found in which the adsorbate stays whole, counted from the clean slab and the free adsorbate, and is negative for binding. A member that reacted in every start, or in effect in its lowest structure, is missing. Reactions weren't searched for and no barrier was calculated, so a member with no remark on a lower product may be only metastable too. Members can also differ in their cell, as each one's coverage shows, and unlike surfaces in their slab's thickness and in how fully they're ended."], "members": [{"member": "HfCl4", "note": "0.7 per nm²; no bond to the surface; its class is unchecked against measurements", "r²SCAN+rVV10": -0.44, "rev-vdW-DF2": -0.41, "RPBE-D3": -0.52, "HSE06-D3": -0.79, "ωB97M-V": -0.54}, {"member": "Hf(NMe2)4", "note": "0.7 per nm²; no bond to the surface; its class is unchecked against measurements", "r²SCAN+rVV10": -0.72, "rev-vdW-DF2": -0.67, "RPBE-D3": -0.86, "HSE06-D3": -1.11, "ωB97M-V": -0.87}, {"member": "HfCp(NMe2)3", "note": "0.7 per nm²; no bond to the surface; its class is unchecked against measurements", "r²SCAN+rVV10": -0.74, "rev-vdW-DF2": -0.7, "RPBE-D3": -0.86, "HSE06-D3": -1.12, "ωB97M-V": -0.91}, {"member": "Hf(NEtMe)4", "note": "0.7 per nm²; no bond to the surface; its class is unchecked against measurements. ", "r²SCAN+rVV10": -0.83, "rev-vdW-DF2": -0.78, "RPBE-D3": -1.0, "HSE06-D3": -1.32, "ωB97M-V": -1.04}], "agreement": {"margin": 0.05, "all methods": {"on_each_member's_sign": {"agree": 4, "disagree": 0}, "on_each_pair's_order": {"agree": 5, "disagree": 0, "too_close_to_tell": 1}}, "rev-vdW-DF2 against r²SCAN+rVV10": {"on_each_member's_sign": {"agree": 4, "disagree": 0}, "on_each_pair's_order": {"agree": 5, "disagree": 0, "too_close_to_tell": 1}, "mean_difference": 0.0425, "mean_absolute_difference_as_percent_of_the_mean_size": 6.2, "mean_absolute_difference_in_changes_between_members_as_percent_of_their_mean_size": 5.9}, "RPBE-D3 against r²SCAN+rVV10": {"on_each_member's_sign": {"agree": 4, "disagree": 0}, "on_each_pair's_order": {"agree": 5, "disagree": 0, "too_close_to_tell": 1}, "mean_difference": -0.128, "mean_absolute_difference_as_percent_of_the_mean_size": 18.7, "mean_absolute_difference_in_changes_between_members_as_percent_of_their_mean_size": 24.4}, "HSE06-D3 against r²SCAN+rVV10": {"on_each_member's_sign": {"agree": 4, "disagree": 0}, "on_each_pair's_order": {"agree": 5, "disagree": 0, "too_close_to_tell": 1}, "mean_difference": -0.403, "mean_absolute_difference_as_percent_of_the_mean_size": 59.0, "mean_absolute_difference_in_changes_between_members_as_percent_of_their_mean_size": 36.1}, "ωB97M-V against r²SCAN+rVV10": {"on_each_member's_sign": {"agree": 4, "disagree": 0}, "on_each_pair's_order": {"agree": 5, "disagree": 0, "too_close_to_tell": 1}, "mean_difference": -0.158, "mean_absolute_difference_as_percent_of_the_mean_size": 23.1, "mean_absolute_difference_in_changes_between_members_as_percent_of_their_mean_size": 29.4}}}]}